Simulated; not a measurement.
{"material": "R-3m Ca₂AsI(0001) on F-43m AlP(111)A", "family": "junctions of semiconductors and insulators", "design": {"substrate": "AlP", "film": "Ca2AsI", "fit": 1}, "method": "One abrupt interface between two stoichiometric slabs in vacuum, at 0 K, with the film strained to the substrate. Indices are on the axes of each space group's standard setting. Each crystal was relaxed beforehand in r²SCAN+rVV10 in VASP. The learned potential PET-MAD ranked its faces and endings, and with D3 chose the arrangement, and but for magnetic metals and some other magnets set the film's thinning and inner displacements and each slab's far face, which DFT holds as they are. r²SCAN+rVV10 in our DFT code (PAW, 480 eV, dipole correction) relaxed up to 6 Å on each side of the interface, and the same atoms of each slab alone, for up to three pairs of endings. The values are those of the pair with the highest work of separation less the cost of its two cuts, which is the potential's less what the bare slabs gain in DFT. Band edges are those of the unstrained bulk crystals in HSE06, plus any spin–orbit shift from r²SCAN in VASP, lined up by the atoms' potentials in each slab's middle, and followed to the interface along any field there.", "check_against_measurements": {"summary": "The valence offsets were compared with published measurements on 103 pairs, whatever face was measured, and the conduction offsets on 40, many of them derived from measured gaps. They were 0.91 and 0.93 eV off (root mean square). Half of the valence offsets were within 0.38 eV, but 19 missed by over 1 eV, and the worst by 3.9 eV. Sorted afterwards, those with a face that is said to be made neutral by a partly filled plane, or with a warning of a field, did no better than predicting no change, and those with a gap of over 6 eV were about 1.2 eV off. The work and the dipole are unchecked. About a fifth of the library was added after this comparison: most of its magnets, ordered alloys and semimetals, every crystal of over 24 atoms, and those with Pr, Nd or a noble gas.", "properties": {"valence offset": {"bar": "missed, with a mean error in a change of 0.92 eV, against a bar of 0.35 and 1.76 for predicting no change", "least_change_taken_as_resolved": "0.95 eV"}, "conduction offset": {"bar": "missed, with a mean error in a change of 0.70 eV, against a bar of 0.35 and 1.42 for predicting no change", "least_change_taken_as_resolved": "0.95 eV"}}}, "known_limit": "Our DFT code often warns that a k-mesh, which is shifted off Γ, lacks the crystal's symmetry. For 107 bulk crystals with that warning, the HSE06 gaps were within 0.1 eV of VASP's. Its effect on the slabs is untested.", "warnings": ["Nothing tests how far the two crystals would react in time, or whether this interface could be grown. Other faces, endings or oxygen contents can give very different values."], "caution": "Some of these results are doubtful; see the notes after them.", "substrate": {"formula": "AlP", "space_group": "F-43m", "lattice_lengths_A": [5.464, 5.464, 5.464], "face": "(111)A", "cells_in_the_ending": 4, "outer_planes_before_relaxing": "P, Al₄ at 2.4 Å", "on_the_relaxed_bare_face": "each element's outermost atom lies at a depth of 0.0 Å for P and 1.5 Å for Al", "hse06_gap_eV": 2.27, "r2scan_rvv10_gap_without_spin_orbit_coupling_eV": 1.86, "spin_orbit_coupling_included": false, "bare_ionisation_energy_eV": 6.49, "bare_electron_affinity_eV": 4.22}, "film": {"formula": "Ca2AsI", "space_group": "R-3m", "lattice_lengths_A": [4.372, 4.372, 22.211], "face": "(0001)", "cells_in_the_ending": 2, "outer_planes_before_relaxing": "I, Ca₂ at 2.3 Å", "on_the_relaxed_bare_face": "each element's outermost atom lies at a depth of 0.0 Å for I, 2.0 Å for Ca and 3.4 Å for As", "note": "The lattice lengths are the unstrained crystal's, and the bare levels the strained film's.", "hse06_gap_eV": 2.1, "r2scan_rvv10_gap_without_spin_orbit_coupling_eV": 1.8, "spin_orbit_coupling_included": true, "bare_ionisation_energy_eV": 5.11, "bare_electron_affinity_eV": 3.01}, "fit": "6 cells of Ca₂AsI(0001) on 8 of AlP(111)A, with [1-100] along [10-1], in 103.4 Å² and 184 atoms; the film is strained by +2.0% and +2.0% in the plane and −1.5% along its normal", "values": {"valence_offset_eV": 1.14, "conduction_offset_eV": 0.98, "work_of_separation_J_per_m2": 0.66, "shortest_distance_across_A": 2.69, "interface_dipole_eV": -0.24, "alignment": "staggered (type II), with the lower conduction edge in AlP and the higher valence edge in Ca₂AsI"}, "standard_errors": {}, "definitions": {"valence_offset_eV": "The film's valence edge less the substrate's.", "conduction_offset_eV": "The film's conduction edge less the substrate's.", "work_of_separation_J_per_m2": "The energy to part the interface into two relaxed slabs, with the film still strained.", "shortest_distance_across_A": "The shortest distance between an atom of the substrate and one of the film.", "interface_dipole_eV": "How far joining raises the film's levels against the substrate's, from where a common vacuum level puts them."}, "search": ["the learned potential PET-MAD, with D3's dispersion, relaxed 32 placings of 2 pairs of endings, and has a work of separation of 0.68 J/m² for this one", "AlP(111)A is made neutral by a partly filled outer plane, and ends, before relaxing and in 4 cells of its face, in P, Al₄ at 2.4 Å", "Ca₂AsI(0001) is made neutral by a partly filled outer plane, and ends, before relaxing and in 2 cells of its face, in I, Ca₂ at 2.3 Å"], "other_endings": ["in the same DFT with AlP ending in Al₃, P₄ at 0.8 Å, which ranks 0.28 J/m² behind: valence offset −0.22 eV, conduction offset −0.38 eV, dipole −0.50 eV and work of separation 0.17 J/m², with a bare ionisation energy of 5.39 eV for AlP and I–Al nearest across (its joined cell's furthest atom, of Al, moved 0.71 Å)"], "bonding": "shortest distance across 2.69 Å (I–Al, the film's atom first); contacts within 1.17 times their covalent radii and 0.7 Å of both atoms' shortest: I–Al 2.9 per nm² at 2.69 Å, Ca–P 3.9 per nm² at 3.06–3.27 Å", "structure": {"cell_A": [[7.727, 0.0, 0.0], [0.0, 13.383, 0.0], [0.0, 0.0, 57.6]], "symbols": "P P P Al Al Al Al P P P P Al Al Al Al P P P P Al Al Al Al P P P P Al Al Al Al P P P P Al Al Al Al P P P P Al Al Al Al P P P P Al Al Al Al P P P P Al Al Al Al P P P P Al Al Al Al P P P P Al Al Al Al P P P P Al Al Al Al P P P P Al Al Al Al P P P P Al Al Al Al P P P P Al Al Al Al P I Ca Ca As As Ca Ca I I Ca Ca As As Ca Ca I I Ca Ca As As Ca Ca I I Ca Ca As As Ca Ca I I Ca Ca As As Ca Ca I I Ca Ca As As Ca Ca I I Ca Ca As As Ca Ca I I Ca Ca As As Ca Ca I I Ca Ca As As Ca Ca I", "substrate_atoms": 112, "positions_from_the_learned_potential_A": [[3.9, 2.26, 6.98], [5.79, 5.53, 6.98], [7.69, 2.26, 6.98], [4.26, 6.93, 7.97], [1.93, 2.89, 7.97], [7.33, 6.93, 7.97], [5.79, 3.35, 7.94], [5.8, 3.35, 10.32], [0.02, 6.68, 10.29], [1.93, 3.37, 10.29], [3.84, 6.68, 10.29], [1.93, 1.12, 11.09], [3.88, 4.46, 11.08], [5.8, 1.14, 11.08], [7.71, 4.46, 11.08], [0.0, 4.46, 13.45], [5.8, 1.12, 13.45], [3.86, 4.46, 13.45], [1.93, 1.12, 13.45], [3.86, 2.23, 14.24], [5.8, 5.58, 14.24], [0.0, 2.23, 14.24], [1.93, 5.58, 14.24], [1.93, 5.58, 16.61], [0.0, 2.23, 16.61], [5.8, 5.58, 16.61], [3.86, 2.23, 16.61], [5.8, 3.35, 17.4], [0.0, 6.69, 17.4], [1.93, 3.35, 17.4], [3.86, 6.69, 17.4], [3.86, 6.69, 19.76], [1.93, 3.35, 19.76], [0.0, 6.69, 19.76], [5.8, 3.35, 19.76], [0.0, 4.46, 20.55], [5.8, 1.12, 20.55], [3.86, 4.46, 20.55], [1.93, 1.12, 20.55], [1.98, 1.08, 22.9], [3.82, 4.46, 22.95], [5.83, 1.09, 22.96], [0.05, 4.49, 22.92], [1.94, 5.65, 23.83], [0.07, 2.25, 23.6], [5.79, 5.47, 23.73], [3.9, 2.22, 23.69], [3.94, 2.18, 26.08], [5.8, 5.32, 26.12], [0.18, 2.3, 25.92], [1.96, 5.82, 26.28], [7.4, 0.36, 27.15], [2.08, 3.5, 26.65], [7.44, 6.81, 26.91], [5.98, 3.02, 27.04], [6.55, 1.75, 29.01], [0.04, 8.95, 6.98], [1.93, 12.22, 6.98], [3.82, 8.95, 6.98], [0.4, 0.23, 7.97], [5.79, 9.58, 7.97], [3.46, 0.23, 7.97], [1.93, 10.04, 7.94], [1.93, 10.04, 10.32], [3.88, 13.37, 10.29], [5.79, 10.07, 10.29], [7.71, 13.37, 10.29], [5.79, 7.81, 11.09], [0.02, 11.15, 11.08], [1.93, 7.83, 11.08], [3.85, 11.15, 11.08], [3.86, 11.15, 13.45], [1.93, 7.81, 13.45], [0.0, 11.15, 13.45], [5.8, 7.81, 13.45], [0.0, 8.92, 14.24], [1.93, 12.27, 14.24], [3.86, 8.92, 14.24], [5.8, 12.27, 14.24], [5.8, 12.27, 16.61], [3.86, 8.92, 16.61], [1.93, 12.27, 16.61], [0.0, 8.92, 16.61], [1.93, 10.04, 17.4], [3.86, 13.38, 17.4], [5.8, 10.04, 17.4], [0.0, 13.38, 17.4], [0.0, 0.0, 19.76], [5.8, 10.04, 19.76], [3.86, 13.38, 19.76], [1.93, 10.04, 19.76], [3.86, 11.15, 20.55], [1.93, 7.81, 20.55], [0.0, 11.15, 20.55], [5.8, 7.81, 20.55], [5.79, 7.73, 22.9], [7.66, 11.17, 22.91], [1.94, 7.81, 22.88], [3.83, 11.21, 22.94], [5.77, 12.25, 23.85], [3.89, 8.94, 23.53], [1.84, 12.26, 23.74], [7.71, 8.91, 23.55], [0.0, 8.91, 25.87], [1.65, 12.3, 26.15], [3.89, 8.96, 25.85], [5.73, 12.18, 26.35], [4.19, 6.86, 26.9], [5.81, 9.71, 26.92], [3.68, 13.3, 26.71], [1.93, 10.0, 26.55], [5.85, 7.81, 28.57], [2.74, 13.12, 50.62], [5.04, 13.12, 48.45], [1.5, 10.89, 48.64], [3.9, 10.89, 46.99], [0.02, 13.12, 47.25], [6.54, 10.89, 45.76], [2.54, 13.12, 45.67], [1.31, 10.89, 43.48], [5.18, 13.12, 43.48], [3.89, 10.89, 41.25], [0.03, 13.12, 41.25], [2.6, 13.12, 39.84], [6.47, 1.97, 39.84], [5.18, 13.12, 38.43], [1.31, 10.89, 38.43], [0.03, 13.12, 36.19], [3.89, 10.89, 36.19], [2.58, 13.12, 33.98], [6.47, 10.89, 34.01], [1.22, 10.92, 32.52], [5.23, 13.09, 32.67], [3.83, 10.92, 31.28], [0.0, 13.31, 31.08], [2.88, 13.18, 29.28], [2.74, 4.2, 50.62], [5.04, 4.2, 48.45], [1.5, 1.97, 48.64], [3.9, 1.97, 46.99], [0.02, 4.2, 47.25], [6.54, 1.97, 45.76], [2.54, 4.2, 45.67], [1.31, 1.97, 43.48], [5.18, 4.2, 43.48], [3.89, 1.97, 41.25], [0.03, 4.2, 41.25], [2.6, 4.2, 39.84], [6.47, 6.43, 39.84], [5.18, 4.2, 38.43], [1.31, 1.97, 38.43], [0.03, 4.2, 36.19], [3.89, 1.97, 36.19], [2.64, 4.25, 33.85], [6.52, 2.0, 34.0], [1.38, 1.96, 32.62], [5.23, 4.26, 32.47], [4.18, 1.91, 31.11], [0.02, 3.94, 30.98], [2.69, 3.95, 29.24], [2.74, 8.66, 50.62], [5.04, 8.66, 48.45], [1.5, 6.43, 48.64], [3.9, 6.43, 46.99], [0.02, 8.66, 47.25], [6.54, 6.43, 45.76], [2.54, 8.66, 45.67], [1.31, 6.43, 43.48], [5.18, 8.66, 43.48], [3.89, 6.43, 41.25], [0.03, 8.66, 41.25], [2.6, 8.66, 39.84], [6.47, 10.89, 39.84], [5.18, 8.66, 38.43], [1.31, 6.43, 38.43], [0.03, 8.66, 36.19], [3.89, 6.43, 36.19], [2.48, 8.62, 33.9], [6.51, 6.41, 33.9], [1.29, 6.41, 32.36], [5.1, 8.67, 32.65], [3.97, 6.55, 30.97], [7.53, 8.61, 31.07], [2.18, 9.15, 29.09]], "relaxed_positions_A": [[3.9, 2.26, 6.98], [5.79, 5.53, 6.98], [7.69, 2.26, 6.98], [4.26, 6.93, 7.97], [1.93, 2.89, 7.97], [7.33, 6.93, 7.97], [5.79, 3.35, 7.94], [5.8, 3.35, 10.32], [0.02, 6.68, 10.29], [1.93, 3.37, 10.29], [3.84, 6.68, 10.29], [1.93, 1.12, 11.09], [3.88, 4.46, 11.08], [5.8, 1.14, 11.08], [7.71, 4.46, 11.08], [0.0, 4.46, 13.45], [5.8, 1.12, 13.45], [3.86, 4.46, 13.45], [1.93, 1.12, 13.45], [3.86, 2.23, 14.24], [5.8, 5.58, 14.24], [0.0, 2.23, 14.24], [1.93, 5.58, 14.24], [1.93, 5.58, 16.61], [0.0, 2.23, 16.61], [5.8, 5.58, 16.61], [3.86, 2.23, 16.61], [5.8, 3.35, 17.4], [0.0, 6.69, 17.4], [1.93, 3.35, 17.4], [3.86, 6.69, 17.4], [3.86, 6.69, 19.76], [1.93, 3.35, 19.76], [0.0, 6.69, 19.76], [5.8, 3.35, 19.76], [0.0, 4.46, 20.55], [5.8, 1.12, 20.55], [3.86, 4.46, 20.55], [1.93, 1.12, 20.55], [1.98, 1.09, 22.9], [3.82, 4.46, 22.95], [5.83, 1.09, 22.95], [0.05, 4.5, 22.92], [1.94, 5.65, 23.84], [0.06, 2.25, 23.61], [5.8, 5.48, 23.76], [3.9, 2.22, 23.72], [3.94, 2.19, 26.1], [5.8, 5.31, 26.13], [0.18, 2.3, 25.93], [1.95, 5.81, 26.28], [7.43, 0.35, 27.14], [2.06, 3.49, 26.69], [7.45, 6.81, 26.91], [5.98, 3.02, 27.05], [6.56, 1.73, 28.99], [0.04, 8.95, 6.98], [1.93, 12.22, 6.98], [3.82, 8.95, 6.98], [0.4, 0.23, 7.97], [5.79, 9.58, 7.97], [3.46, 0.23, 7.97], [1.93, 10.04, 7.94], [1.93, 10.04, 10.32], [3.88, 13.37, 10.29], [5.79, 10.07, 10.29], [7.71, 13.37, 10.29], [5.79, 7.81, 11.09], [0.02, 11.15, 11.08], [1.93, 7.83, 11.08], [3.85, 11.15, 11.08], [3.86, 11.15, 13.45], [1.93, 7.81, 13.45], [0.0, 11.15, 13.45], [5.8, 7.81, 13.45], [0.0, 8.92, 14.24], [1.93, 12.27, 14.24], [3.86, 8.92, 14.24], [5.8, 12.27, 14.24], [5.8, 12.27, 16.61], [3.86, 8.92, 16.61], [1.93, 12.27, 16.61], [0.0, 8.92, 16.61], [1.93, 10.04, 17.4], [3.86, 13.38, 17.4], [5.8, 10.04, 17.4], [0.0, 13.38, 17.4], [0.0, 0.0, 19.76], [5.8, 10.04, 19.76], [3.86, 13.38, 19.76], [1.93, 10.04, 19.76], [3.86, 11.15, 20.55], [1.93, 7.81, 20.55], [0.0, 11.15, 20.55], [5.8, 7.81, 20.55], [5.8, 7.73, 22.91], [7.66, 11.17, 22.91], [1.94, 7.81, 22.88], [3.84, 11.21, 22.94], [5.77, 12.25, 23.87], [3.89, 8.95, 23.56], [1.85, 12.27, 23.76], [7.72, 8.92, 23.57], [0.02, 8.91, 25.89], [1.66, 12.31, 26.16], [3.87, 8.95, 25.87], [5.74, 12.17, 26.35], [4.17, 6.84, 26.91], [5.81, 9.71, 26.93], [3.7, 13.31, 26.75], [1.93, 10.02, 26.59], [5.85, 7.8, 28.56], [2.73, 13.14, 50.64], [5.03, 13.13, 48.47], [1.5, 10.91, 48.67], [3.9, 10.9, 47.01], [0.02, 13.14, 47.28], [6.53, 10.91, 45.79], [2.54, 13.14, 45.7], [1.31, 10.91, 43.51], [5.17, 13.14, 43.51], [3.89, 10.91, 41.28], [0.02, 13.14, 41.28], [2.6, 13.14, 39.86], [6.46, 1.99, 39.86], [5.17, 13.14, 38.45], [1.31, 10.91, 38.45], [0.02, 13.14, 36.22], [3.88, 10.91, 36.22], [2.58, 13.13, 34.03], [6.47, 10.9, 34.05], [1.22, 10.93, 32.55], [5.22, 13.11, 32.7], [3.84, 10.92, 31.33], [-0.02, 13.32, 31.18], [2.88, 13.19, 29.31], [2.73, 4.22, 50.64], [5.03, 4.21, 48.47], [1.5, 1.98, 48.67], [3.9, 1.98, 47.01], [0.02, 4.21, 47.28], [6.53, 1.98, 45.79], [2.54, 4.21, 45.7], [1.31, 1.99, 43.51], [5.17, 4.22, 43.51], [3.89, 1.99, 41.28], [0.02, 4.22, 41.28], [2.6, 4.22, 39.86], [6.46, 6.45, 39.86], [5.17, 4.22, 38.45], [1.31, 1.99, 38.45], [0.02, 4.22, 36.22], [3.88, 1.99, 36.22], [2.63, 4.26, 33.9], [6.51, 2.02, 34.05], [1.38, 1.98, 32.65], [5.23, 4.26, 32.51], [4.15, 1.92, 31.17], [0.02, 3.97, 31.05], [2.69, 3.99, 29.26], [2.73, 8.68, 50.64], [5.03, 8.67, 48.47], [1.5, 6.44, 48.67], [3.9, 6.44, 47.01], [0.02, 8.68, 47.28], [6.53, 6.44, 45.79], [2.54, 8.67, 45.7], [1.31, 6.45, 43.51], [5.17, 8.68, 43.51], [3.89, 6.45, 41.28], [0.02, 8.68, 41.28], [2.6, 8.68, 39.86], [6.46, 10.91, 39.86], [5.17, 8.68, 38.45], [1.31, 6.45, 38.45], [0.02, 8.68, 36.22], [3.88, 6.45, 36.22], [2.48, 8.64, 33.94], [6.5, 6.42, 33.94], [1.29, 6.42, 32.39], [5.11, 8.68, 32.67], [3.97, 6.55, 31.05], [7.54, 8.63, 31.13], [2.18, 9.14, 29.12]], "largest_force_eV_per_A": 0.01}, "notes_on_the_results": {"warnings": ["Alone, the slab of AlP has states deep in its gap, as a face that isn't fully reconstructed does. Its bare levels, the dipole and the work may therefore be far from a real surface's, and so may the line-up where the crystals hardly bond.", "Ca₂AsI's bare levels, and so the dipole, are those of its partly filled plane, and may be far from a real surface's. So may the line-up, where the crystals hardly bond.", "The joined cell has rearranged, moving an atom of P in AlP by 2.4 Å, and another search could end elsewhere.", "Alone, the slab of AlP has rearranged, moving an atom of P by 2.4 Å. Its bare levels are that slab's, and the work is measured against it."]}, "run_times": ["structure search with the learned potential PET-MAD and D3 (184 atoms): 350 s on 16 vCPUs (AMD EPYC).", "r²SCAN+rVV10 potentials and edges of a bulk crystal in our DFT code, 2 runs (2 to 4 atoms): 8 to 12 s each on 16 vCPUs (AMD EPYC).", "HSE06 band edges of a bulk crystal in our DFT code, 2 runs (2 to 4 atoms): 4 to 9 s each on 16 vCPUs (AMD EPYC).", "r²SCAN+rVV10 relaxation of a slab in our DFT code, 5 runs (72 to 184 atoms): 54 to 346 s each on 16 vCPUs (AMD EPYC, Intel Xeon).", "r²SCAN+rVV10 single point of a slab in our DFT code, 5 runs (72 to 184 atoms): 52 to 353 s each on 16 vCPUs (Intel Xeon)."]}